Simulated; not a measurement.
{"material": "Fm-3m ScSb(100) on Pnma CaH₂(001)", "family": "metals on semiconductors and insulators", "design": {"substrate": "CaH2", "film": "ScSb", "fit": 1}, "method": "One abrupt interface between two stoichiometric slabs in vacuum, at 0 K, with the film strained to the substrate. Indices are on the axes of each space group's standard setting. Each crystal was relaxed beforehand in r²SCAN+rVV10 in VASP. The learned potential PET-MAD ranked its faces and endings, and with D3 chose the arrangement, and but for magnetic metals and some other magnets set the film's thinning and inner displacements and each slab's far face, which DFT holds as they are. r²SCAN+rVV10 in our DFT code (PAW, 480 eV, dipole correction) relaxed up to 6 Å on each side of the interface, and the same atoms of each slab alone, for up to three pairs of endings. The values are those of the pair with the highest work of separation less the cost of its two cuts, which is the potential's less what the bare slabs gain in DFT. Band edges are those of the unstrained bulk crystals in HSE06, plus any spin–orbit shift from r²SCAN in VASP, lined up by the atoms' potentials in each slab's middle, and followed to the interface along any field there.", "check_against_measurements": {"summary": "The barriers were compared with published measurements on 249 pairs, whatever face was measured and with a pair's two barriers related by its measured gap, and were 0.45 eV off for electrons and 0.53 for holes (root mean square), with the largest misses on wide gaps. Their differences between two substrates under one metal beat predicting none, though for electrons only narrowly without the gaps of over 5 eV, but those between two metals on one substrate didn't: they were 0.44 eV off against 0.38, though 70% of those measured at 0.2 eV or more had the right sign. The works were compared with those of 62 pairs, mostly from liquid drops on ceramics or glass and then raised by 28% (the median by which the solid metals' calculated surface energies exceed their liquids' measured surface tensions), and were 0.76 J/m² too high on average, most of all on nitrides, SiC and diamond, and their differences were worse than predicting none (1.04 against 0.54 J/m²). The dipole is unchecked. Where two metals' barriers were calculated to differ by 0.65 eV or more, the measured difference was typically a third of that, so a ranking of metals is the calculation's, and may not hold in real contacts. The 25 electron barriers that were calculated at 0.6 eV or less, with 1.5 eV or more for holes, were 0.5 eV too low on average. About a fifth of the library was added after this comparison: most of its magnets, ordered alloys and semimetals, every crystal of over 24 atoms, and those with Pr, Nd or a noble gas. Eleven electron barriers with those metals, seven of them Cr's, were then 0.77 eV off, or 0.43 without Cr on BN, which was 2.2 eV too low. Three more were stopped unfinished.", "properties": {"electron barrier": {"bar": "missed, with an error in a change of substrate of 0.63 eV, against a bar of 0.40 and 1.31 for predicting no change", "least_change_taken_as_resolved": "0.65 eV"}, "hole barrier": {"bar": "missed, with an error in a change of substrate of 0.80 eV, against a bar of 0.40 and 1.71 for predicting no change", "least_change_taken_as_resolved": "0.8 eV"}}, "failed": {"a barrier's change between two metals on one substrate": "an error of 0.44 eV, against a bar of 0.40 and 0.38 for predicting no change", "work of separation": "an error in a change of 1.04 J/m², against a bar of 0.45 and 0.54 for predicting no change"}}, "known_limit": "Against measurements of liquid metals on crystals with a gap, this method's works of separation did worse than predicting no change. They are those of ideal, clean faces, and can be many times the measured ones, above all on diamond, SiC and nitrides.", "warnings": ["Nothing tests how far the two crystals would react in time, or whether this interface could be grown. Other faces, endings or oxygen contents can give very different values."], "caution": "Some of these results are doubtful; see the notes after them.", "substrate": {"formula": "CaH2", "space_group": "Pnma", "lattice_lengths_A": [5.885, 3.543, 6.763], "face": "(001)", "cells_in_the_ending": 1, "outer_planes_before_relaxing": "H, CaH at 0.6 Å, CaH at 1.8 Å, H at 2.4 Å", "on_the_relaxed_bare_face": "each element's outermost atom lies at a depth of 0.0 Å for H and 0.5 Å for Ca", "hse06_gap_eV": 4.13, "r2scan_rvv10_gap_without_spin_orbit_coupling_eV": 3.54, "spin_orbit_coupling_included": false, "bare_ionisation_energy_eV": 5.18, "bare_electron_affinity_eV": 1.05}, "film": {"formula": "ScSb", "space_group": "Fm-3m", "lattice_lengths_A": [5.872, 5.872, 5.872], "face": "(100)", "cells_in_the_ending": 1, "outer_planes_before_relaxing": "ScSb, ScSb at 2.9 Å", "on_the_relaxed_bare_face": "each element's outermost atom lies at a depth of 0.0 Å for Sb and 0.3 Å for Sc", "note": "The lattice lengths are the unstrained crystal's, and the bare levels the strained film's.", "bare_work_function_eV": 4.26}, "fit": "6 cells of ScSb(100) on 5 of CaH₂(001), with [001] along [100], in 104.2 Å² and 228 atoms; the film is strained by +0.6% and +0.2% in the plane and +0.1% along its normal", "values": {"electron_barrier_eV": 1.58, "hole_barrier_eV": 2.55, "work_of_separation_J_per_m2": 0.82, "shortest_distance_across_A": 1.99, "interface_dipole_eV": 1.64}, "standard_errors": {}, "definitions": {"electron_barrier_eV": "The substrate's conduction edge less the Fermi level.", "hole_barrier_eV": "The Fermi level less the substrate's valence edge.", "work_of_separation_J_per_m2": "The energy to part the interface into two relaxed slabs, with the film still strained.", "shortest_distance_across_A": "The shortest distance between an atom of the substrate and one of the film.", "interface_dipole_eV": "How far joining raises the film's levels against the substrate's, from where a common vacuum level puts them."}, "search": ["the learned potential PET-MAD, with D3's dispersion, relaxed 32 placings, and has a work of separation of 0.86 J/m² for this one", "CaH₂ ends, before relaxing and in one cell of its face, in H, CaH at 0.6 Å, CaH at 1.8 Å, H at 2.4 Å", "ScSb ends, before relaxing and in one cell of its face, in ScSb, ScSb at 2.9 Å"], "other_endings": [], "bonding": "shortest distance across 1.99 Å (Sc–H, the film's atom first); contacts within 1.17 times their covalent radii and 0.7 Å of both atoms' shortest: Sc–H 5.8 per nm² at 1.99–2.26 Å, Sb–Ca 7.7 per nm² at 3.02–3.67 Å", "structure": {"cell_A": [[0.0, 5.885, 0.0], [-17.714, 0.0, 0.0], [0.0, 0.0, 44.8]], "symbols": "H Ca H H Ca H H Ca H H Ca H H Ca H H Ca H H Ca H H Ca H H Ca H H Ca H H Ca H H Ca H H Ca H H Ca H H Ca H H Ca H H Ca H H Ca H H Ca H H Ca H H Ca H H Ca H H Ca H H Ca H H Ca H H Ca H H Ca H H Ca H H Ca H H Ca H H Ca H H Ca H H Ca H H Ca H H Ca H H Ca H H Ca H H Ca H H Ca H H Ca H H Ca H H Ca H H Ca H H Ca H H Ca H H Ca H H Ca H H Ca H H Ca H H Ca H H Ca H H Ca H H Ca H H Ca H H Ca H H Ca H H Ca H H Ca H H Ca H H Ca H Sc Sb Sc Sb Sc Sb Sc Sb Sc Sb Sc Sb Sc Sb Sc Sb Sc Sb Sc Sb Sc Sb Sc Sb Sc Sb Sc Sb Sc Sb Sc Sb Sc Sb Sc Sb Sc Sb Sc Sb Sc Sb Sc Sb Sc Sb Sc Sb", "substrate_atoms": 180, "positions_from_the_learned_potential_A": [[-11.52, 3.16, 7.3], [-13.28, 4.4, 7.78], [-13.29, 0.76, 7.76], [-11.51, 5.1, 8.92], [-11.52, 1.44, 9.02], [-13.29, 3.07, 9.62], [-13.28, 0.14, 10.54], [-11.51, 4.36, 10.99], [-11.51, 2.08, 11.23], [-13.29, 3.79, 12.19], [-13.29, 1.53, 12.46], [-11.51, 5.73, 12.89], [-11.51, 2.78, 13.89], [-13.29, 4.47, 14.32], [-13.29, 0.85, 14.59], [-11.51, 5.04, 15.57], [-11.51, 1.41, 15.84], [-13.29, 3.1, 16.27], [-13.29, 0.16, 17.27], [-11.51, 4.35, 17.7], [-11.51, 2.1, 17.98], [-13.29, 3.79, 18.95], [-13.29, 1.53, 19.22], [-11.51, 5.73, 19.65], [-11.51, 2.78, 20.66], [-13.29, 4.47, 21.08], [-13.29, 0.85, 21.34], [-11.52, 5.05, 22.26], [-11.5, 1.4, 22.51], [-13.36, 3.17, 23.05], [-13.46, 0.02, 23.97], [-11.5, 4.37, 24.36], [-11.67, 2.22, 24.48], [-11.85, 2.97, 26.66], [-13.23, 1.4, 25.83], [-11.55, 0.17, 25.58], [-7.97, 3.16, 7.3], [-9.74, 4.4, 7.78], [-9.75, 0.76, 7.76], [-7.97, 5.1, 8.92], [-7.97, 1.44, 9.02], [-9.75, 3.07, 9.62], [-9.74, 0.14, 10.54], [-7.97, 4.36, 10.99], [-7.97, 2.08, 11.23], [-9.74, 3.79, 12.19], [-9.74, 1.53, 12.46], [-7.97, 5.73, 12.89], [-7.97, 2.78, 13.89], [-9.74, 4.47, 14.32], [-9.74, 0.85, 14.59], [-7.97, 5.04, 15.57], [-7.97, 1.41, 15.84], [-9.74, 3.1, 16.27], [-9.74, 0.16, 17.27], [-7.97, 4.35, 17.7], [-7.97, 2.1, 17.98], [-9.74, 3.79, 18.95], [-9.74, 1.53, 19.22], [-7.97, 5.73, 19.65], [-7.97, 2.78, 20.66], [-9.74, 4.47, 21.08], [-9.73, 0.84, 21.31], [-7.94, 5.03, 22.35], [-8.01, 1.42, 22.58], [-9.74, 3.06, 22.95], [-9.66, 0.21, 23.83], [-8.02, 4.36, 24.54], [-7.98, 2.11, 24.74], [-9.8, 3.79, 25.46], [-9.97, 1.63, 25.76], [-8.38, 0.15, 26.56], [-4.43, 3.16, 7.3], [-6.2, 4.4, 7.78], [-6.2, 0.76, 7.76], [-4.43, 5.1, 8.92], [-4.43, 1.44, 9.02], [-6.2, 3.07, 9.62], [-6.2, 0.14, 10.54], [-4.43, 4.36, 10.99], [-4.43, 2.08, 11.23], [-6.2, 3.79, 12.19], [-6.2, 1.53, 12.46], [-4.43, 5.73, 12.89], [-4.43, 2.78, 13.89], [-6.2, 4.47, 14.32], [-6.2, 0.85, 14.59], [-4.43, 5.04, 15.57], [-4.43, 1.41, 15.84], [-6.2, 3.1, 16.27], [-6.2, 0.16, 17.27], [-4.43, 4.35, 17.7], [-4.43, 2.1, 17.98], [-6.2, 3.79, 18.95], [-6.2, 1.53, 19.22], [-4.43, 5.73, 19.65], [-4.43, 2.78, 20.66], [-6.2, 4.47, 21.08], [-6.2, 0.85, 21.39], [-4.46, 5.0, 22.37], [-4.4, 1.41, 22.58], [-6.22, 3.07, 23.13], [-6.21, 5.8, 24.3], [-4.36, 4.34, 24.63], [-4.48, 2.04, 24.77], [-6.01, 3.56, 26.44], [-6.3, 1.38, 25.94], [-3.73, 0.04, 26.66], [-0.89, 3.16, 7.3], [-2.66, 4.4, 7.78], [-2.66, 0.76, 7.76], [-0.89, 5.1, 8.92], [-0.89, 1.44, 9.02], [-2.66, 3.07, 9.62], [-2.66, 0.14, 10.54], [-0.89, 4.36, 10.99], [-0.89, 2.08, 11.23], [-2.66, 3.79, 12.19], [-2.66, 1.53, 12.46], [-0.89, 5.73, 12.89], [-0.89, 2.78, 13.89], [-2.66, 4.47, 14.32], [-2.66, 0.85, 14.59], [-0.89, 5.04, 15.57], [-0.89, 1.41, 15.84], [-2.66, 3.1, 16.27], [-2.66, 0.16, 17.27], [-0.89, 4.35, 17.7], [-0.89, 2.1, 17.98], [-2.66, 3.79, 18.95], [-2.66, 1.53, 19.22], [-0.89, 5.73, 19.65], [-0.89, 2.78, 20.66], [-2.66, 4.47, 21.08], [-2.67, 0.83, 21.31], [-0.88, 5.04, 22.25], [-0.89, 1.4, 22.52], [-2.67, 3.02, 22.97], [-2.74, 0.18, 23.82], [-0.85, 4.36, 24.36], [-0.75, 2.21, 24.52], [-2.54, 3.73, 25.48], [-2.47, 1.58, 25.66], [-0.82, 0.19, 25.61], [-15.06, 3.16, 7.3], [-16.83, 4.4, 7.78], [-16.83, 0.76, 7.76], [-15.06, 5.1, 8.92], [-15.06, 1.44, 9.02], [-16.83, 3.07, 9.62], [-16.83, 0.14, 10.54], [-15.06, 4.36, 10.99], [-15.06, 2.08, 11.23], [-16.83, 3.79, 12.19], [-16.83, 1.53, 12.46], [-15.06, 5.73, 12.89], [-15.06, 2.78, 13.89], [-16.83, 4.47, 14.32], [-16.83, 0.85, 14.59], [-15.06, 5.04, 15.57], [-15.06, 1.41, 15.84], [-16.83, 3.1, 16.27], [-16.83, 0.16, 17.27], [-15.06, 4.35, 17.7], [-15.06, 2.1, 17.98], [-16.83, 3.79, 18.95], [-16.83, 1.53, 19.22], [-15.06, 5.73, 19.65], [-15.06, 2.78, 20.66], [-16.83, 4.47, 21.08], [-16.82, 0.85, 21.33], [-15.06, 5.03, 22.28], [-15.05, 1.4, 22.55], [-16.75, 3.13, 23.01], [-16.65, 0.14, 23.87], [-15.15, 4.35, 24.44], [-14.97, 2.17, 24.7], [-16.93, 3.72, 25.79], [-16.79, 1.44, 25.75], [-14.96, 0.04, 26.48], [-5.97, 0.17, 37.21], [-5.97, 3.11, 37.5], [-5.97, 3.11, 34.48], [-5.97, 0.17, 34.39], [-5.97, 0.21, 31.55], [-5.97, 3.15, 31.56], [-5.94, 3.34, 28.67], [-5.98, 0.33, 28.74], [-11.88, 0.17, 37.21], [-11.87, 3.11, 37.5], [-11.87, 3.11, 34.48], [-11.88, 0.17, 34.39], [-11.87, 0.18, 31.43], [-11.87, 3.12, 31.54], [-11.83, 3.14, 28.63], [-11.84, 0.17, 28.47], [-8.92, 3.12, 37.21], [-8.92, 0.17, 37.5], [-8.92, 0.17, 34.48], [-8.92, 3.11, 34.39], [-8.91, 3.08, 31.43], [-8.94, 0.15, 31.55], [-8.85, 0.07, 28.63], [-8.84, 3.04, 28.44], [-0.07, 0.17, 37.21], [-0.06, 3.11, 37.5], [-0.06, 3.11, 34.48], [-0.07, 0.17, 34.39], [-0.07, 0.23, 31.45], [-0.05, 3.16, 31.55], [-0.07, 3.28, 28.73], [-0.15, 0.3, 28.5], [-14.83, 3.12, 37.21], [-14.83, 0.17, 37.5], [-14.83, 0.17, 34.48], [-14.83, 3.11, 34.39], [-14.8, 3.07, 31.38], [-14.83, 0.14, 31.51], [-14.86, 0.04, 28.6], [-14.84, 3.02, 28.32], [-3.02, 3.12, 37.21], [-3.02, 0.17, 37.5], [-3.02, 0.17, 34.48], [-3.02, 3.11, 34.39], [-3.02, 3.1, 31.45], [-3.01, 0.16, 31.55], [-3.12, 0.06, 28.64], [-3.03, 3.05, 28.48]], "relaxed_positions_A": [[-11.52, 3.16, 7.3], [-13.28, 4.4, 7.78], [-13.29, 0.76, 7.76], [-11.51, 5.1, 8.92], [-11.52, 1.44, 9.02], [-13.29, 3.07, 9.62], [-13.28, 0.14, 10.54], [-11.51, 4.36, 10.99], [-11.51, 2.08, 11.23], [-13.29, 3.79, 12.19], [-13.29, 1.53, 12.46], [-11.51, 5.73, 12.89], [-11.51, 2.78, 13.89], [-13.29, 4.47, 14.32], [-13.29, 0.85, 14.59], [-11.51, 5.04, 15.57], [-11.51, 1.41, 15.84], [-13.29, 3.1, 16.27], [-13.29, 0.16, 17.27], [-11.51, 4.35, 17.7], [-11.51, 2.1, 17.98], [-13.29, 3.79, 18.95], [-13.29, 1.53, 19.22], [-11.51, 5.73, 19.65], [-11.51, 2.78, 20.66], [-13.29, 4.47, 21.08], [-13.29, 0.87, 21.35], [-11.52, 5.04, 22.27], [-11.49, 1.39, 22.52], [-13.39, 3.21, 23.07], [-13.45, 0.08, 23.96], [-11.45, 4.35, 24.36], [-11.69, 2.19, 24.5], [-11.86, 2.97, 26.66], [-13.22, 1.38, 25.88], [-11.54, 0.15, 25.59], [-7.97, 3.16, 7.3], [-9.74, 4.4, 7.78], [-9.75, 0.76, 7.76], [-7.97, 5.1, 8.92], [-7.97, 1.44, 9.02], [-9.75, 3.07, 9.62], [-9.74, 0.14, 10.54], [-7.97, 4.36, 10.99], [-7.97, 2.08, 11.23], [-9.74, 3.79, 12.19], [-9.74, 1.53, 12.46], [-7.97, 5.73, 12.89], [-7.97, 2.78, 13.89], [-9.74, 4.47, 14.32], [-9.74, 0.85, 14.59], [-7.97, 5.04, 15.57], [-7.97, 1.41, 15.84], [-9.74, 3.1, 16.27], [-9.74, 0.16, 17.27], [-7.97, 4.35, 17.7], [-7.97, 2.1, 17.98], [-9.74, 3.79, 18.95], [-9.74, 1.53, 19.22], [-7.97, 5.73, 19.65], [-7.97, 2.78, 20.66], [-9.74, 4.47, 21.08], [-9.72, 0.83, 21.31], [-7.94, 5.01, 22.38], [-8.0, 1.41, 22.59], [-9.76, 3.05, 22.95], [-9.66, 0.21, 23.85], [-7.98, 4.36, 24.6], [-7.97, 2.11, 24.77], [-9.77, 3.76, 25.46], [-9.97, 1.63, 25.78], [-8.4, 0.16, 26.58], [-4.43, 3.16, 7.3], [-6.2, 4.4, 7.78], [-6.2, 0.76, 7.76], [-4.43, 5.1, 8.92], [-4.43, 1.44, 9.02], [-6.2, 3.07, 9.62], [-6.2, 0.14, 10.54], [-4.43, 4.36, 10.99], [-4.43, 2.08, 11.23], [-6.2, 3.79, 12.19], [-6.2, 1.53, 12.46], [-4.43, 5.73, 12.89], [-4.43, 2.78, 13.89], [-6.2, 4.47, 14.32], [-6.2, 0.85, 14.59], [-4.43, 5.04, 15.57], [-4.43, 1.41, 15.84], [-6.2, 3.1, 16.27], [-6.2, 0.16, 17.27], [-4.43, 4.35, 17.7], [-4.43, 2.1, 17.98], [-6.2, 3.79, 18.95], [-6.2, 1.53, 19.22], [-4.43, 5.73, 19.65], [-4.43, 2.78, 20.66], [-6.2, 4.47, 21.08], [-6.2, 0.84, 21.39], [-4.46, 4.99, 22.4], [-4.4, 1.4, 22.61], [-6.2, 3.07, 23.17], [-6.18, 5.85, 24.26], [-4.38, 4.34, 24.65], [-4.45, 2.05, 24.8], [-6.07, 3.58, 26.44], [-6.27, 1.39, 25.95], [-3.69, 0.08, 26.66], [-0.89, 3.16, 7.3], [-2.66, 4.4, 7.78], [-2.66, 0.76, 7.76], [-0.89, 5.1, 8.92], [-0.89, 1.44, 9.02], [-2.66, 3.07, 9.62], [-2.66, 0.14, 10.54], [-0.89, 4.36, 10.99], [-0.89, 2.08, 11.23], [-2.66, 3.79, 12.19], [-2.66, 1.53, 12.46], [-0.89, 5.73, 12.89], [-0.89, 2.78, 13.89], [-2.66, 4.47, 14.32], [-2.66, 0.85, 14.59], [-0.89, 5.04, 15.57], [-0.89, 1.41, 15.84], [-2.66, 3.1, 16.27], [-2.66, 0.16, 17.27], [-0.89, 4.35, 17.7], [-0.89, 2.1, 17.98], [-2.66, 3.79, 18.95], [-2.66, 1.53, 19.22], [-0.89, 5.73, 19.65], [-0.89, 2.78, 20.66], [-2.66, 4.47, 21.08], [-2.68, 0.83, 21.32], [-0.87, 5.03, 22.28], [-0.9, 1.38, 22.52], [-2.64, 3.02, 22.98], [-2.7, 0.2, 23.85], [-0.88, 4.35, 24.39], [-0.65, 2.18, 24.5], [-2.57, 3.74, 25.46], [-2.4, 1.62, 25.72], [-0.79, 0.16, 25.62], [-15.06, 3.16, 7.3], [-16.83, 4.4, 7.78], [-16.83, 0.76, 7.76], [-15.06, 5.1, 8.92], [-15.06, 1.44, 9.02], [-16.83, 3.07, 9.62], [-16.83, 0.14, 10.54], [-15.06, 4.36, 10.99], [-15.06, 2.08, 11.23], [-16.83, 3.79, 12.19], [-16.83, 1.53, 12.46], [-15.06, 5.73, 12.89], [-15.06, 2.78, 13.89], [-16.83, 4.47, 14.32], [-16.83, 0.85, 14.59], [-15.06, 5.04, 15.57], [-15.06, 1.41, 15.84], [-16.83, 3.1, 16.27], [-16.83, 0.16, 17.27], [-15.06, 4.35, 17.7], [-15.06, 2.1, 17.98], [-16.83, 3.79, 18.95], [-16.83, 1.53, 19.22], [-15.06, 5.73, 19.65], [-15.06, 2.78, 20.66], [-16.83, 4.47, 21.08], [-16.81, 0.86, 21.35], [-15.05, 5.06, 22.27], [-15.05, 1.42, 22.58], [-16.69, 3.21, 23.08], [-16.61, 0.08, 23.96], [-15.04, 4.39, 24.38], [-15.01, 2.22, 24.79], [-17.84, 3.18, 26.6], [-16.78, 1.36, 25.86], [-14.97, -0.01, 26.48], [-6.01, 0.16, 37.25], [-6.0, 3.1, 37.54], [-6.0, 3.1, 34.52], [-6.01, 0.16, 34.43], [-6.0, 0.18, 31.58], [-6.0, 3.13, 31.59], [-6.01, 3.3, 28.69], [-6.02, 0.3, 28.75], [-11.91, 0.16, 37.25], [-11.91, 3.1, 37.54], [-11.91, 3.1, 34.52], [-11.91, 0.16, 34.43], [-11.91, 0.16, 31.49], [-11.91, 3.1, 31.57], [-11.88, 3.1, 28.65], [-11.88, 0.14, 28.54], [-8.96, 3.1, 37.25], [-8.96, 0.16, 37.54], [-8.96, 0.15, 34.52], [-8.96, 3.1, 34.43], [-8.95, 3.08, 31.49], [-8.96, 0.14, 31.58], [-8.88, 0.1, 28.65], [-8.91, 3.06, 28.5], [-0.1, 0.16, 37.25], [-0.1, 3.1, 37.54], [-0.1, 3.1, 34.52], [-0.1, 0.16, 34.43], [-0.1, 0.17, 31.5], [-0.09, 3.11, 31.56], [-0.16, 3.16, 28.63], [-0.17, 0.19, 28.57], [-14.86, 3.1, 37.25], [-14.86, 0.16, 37.54], [-14.86, 0.15, 34.52], [-14.86, 3.1, 34.43], [-14.86, 3.07, 31.44], [-14.86, 0.12, 31.54], [-14.89, 0.01, 28.62], [-14.88, 2.98, 28.34], [-3.05, 3.1, 37.25], [-3.05, 0.16, 37.54], [-3.05, 0.15, 34.52], [-3.05, 3.1, 34.43], [-3.05, 3.09, 31.5], [-3.05, 0.15, 31.59], [-3.15, 0.1, 28.66], [-3.11, 3.06, 28.53]], "largest_force_eV_per_A": 0.054}, "notes_on_the_results": {"warnings": ["The joined cell has rearranged, moving an atom of H in CaH₂ by 1.9 Å, and another search could end elsewhere."]}, "run_times": ["structure search with the learned potential PET-MAD and D3 (228 atoms): 308 s on 16 vCPUs (Intel Xeon).", "r²SCAN+rVV10 potentials and edges of a bulk crystal in our DFT code (12 atoms): 4 s on 16 vCPUs (AMD EPYC).", "HSE06 band edges of a bulk crystal in our DFT code (12 atoms): 5 s on 16 vCPUs (AMD EPYC).", "r²SCAN+rVV10 relaxation of a slab in our DFT code, 3 runs (48 to 228 atoms): 85 to 1,083 s each on 16 vCPUs (Intel Xeon).", "r²SCAN+rVV10 single point of a slab in our DFT code, 3 runs (48 to 228 atoms): 54 to 485 s each on 16 vCPUs (Intel Xeon)."]}